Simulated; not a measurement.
{"formula": "Ca3Pt4Sn4", "space_group": "I-43m", "property": "plasma frequency and Fermi velocity", "method": {"name": "r²SCAN", "program": "The DFT code and BoltzTraP2 26.3.1", "known_error": "In our tests on 28 metals, its plasma frequencies missed the measured ones by 13% in the median and were mostly too high, most of all in the magnets Fe and FeSn, at 1.7 and 2.6 times the measured."}, "notes": ["BoltzTraP2 interpolated the bands from 47 irreducible k-points. The sums over the Fermi surface are at 300 K, without spin–orbit coupling. The plasma frequency is Drude's, unscreened. All electrons are taken to have one mean free path λ, which isn't calculated. Correlations that make electrons heavier are left out."], "structure": {"cell": {"a": 8.145}, "sites": [["Ca", "6b", 0, 0.5, 0.5], ["Pt", "8c", 0.1418, 0.1418, 0.1418], ["Sn", "8c", 0.3191, 0.3191, 0.3191]], "relaxed_in": "r²SCAN", "starting_structure": "a guess, made by putting other elements into a known structure and scaling its cell"}, "values": {"plasma_frequency_eV": 3.23, "rms_fermi_velocity_1e5_m_per_s": 4.43, "resistivity_times_mean_free_path_1e-16_ohm_m2": 22.5}, "ground_state": {"method": "r²SCAN", "program": "dft", "energy_above_hull_meV_per_atom": 193, "magnetic_order": "none"}, "notes_on_the_results": {"notes": ["On their own k-mesh, these sums have 0.50 states per eV and atom at the Fermi level."]}, "run_times": {"this_property": ["r²SCAN single point with band energies, 2 runs (11 atoms, 6×6×6 k-mesh): 25 s (bands at 20 k-points) and 46 s (bands at 47 k-points) on 4 vCPUs (Intel Xeon).", "r²SCAN single point with band energies (11 atoms, 6×6×6 k-mesh, bands at 320 k-points): 57 s on 16 vCPUs (Intel Xeon).", "BoltzTraP2, band interpolation and Boltzmann transport, 2 runs (11 atoms, 4 bands): 4 s (20 irreducible k-points) and 4 s (47 irreducible k-points) on 4 vCPUs (AMD EPYC).", "Together these used 20 vCPU-minutes."]}}